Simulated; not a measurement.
{"title": "H dissolved in TiAl, between its sites and at its vacancies", "series": ["H in intermetallic compounds, at vacancies", "H in intermetallic compounds, between the sites", "Light impurities in TiAl, at Al vacancies", "Light impurities in TiAl, at Ti vacancies", "Light impurities in TiAl, between the sites"], "method": "Plane-wave PAW DFT in VASP 6.6.1, in a neutral periodic cell of the ideal crystal, of fixed size, with no spin–orbit coupling. The supercells have no spin, though PBEsol tested the guest's main structures for a moment. The learned potentials PET-MAD-S 1.6 and PET-OMat-S 1.0 proposed structures and shaped the optimiser's steps, and give none of the values. r²SCAN relaxed them with quicker settings: a coarse 2×2×2 k-mesh, a smearing of 0.2 eV, a cutoff of 400 eV, and softer PAW datasets, some with fewer semicore shells. Those also gave the guest's force constants, by central differences with the host held still. Its final energies are single points at 500 eV, with the recommended or harder datasets, on a 5×5×4 mesh in the coarse mesh's density (Harris's energy), extrapolated from a smearing of 0.1 eV to none. For those each structure was given any symmetry that it had within 0.1 Å, and stretched to those datasets' lattice, which was relaxed at 800 eV. r²SCAN+rVV10, PBEsol and RPBE gave single points at those structures on the coarse mesh, stretched to each one's own lattice (for r²SCAN+rVV10 only to first order, by the pressure), and take r²SCAN's correction for the mesh and its force constants. Each relaxed its own gases and elements.", "search": "Each potential relaxed the guest from starts all over the crystal and within 2.8 Å of each vacancy, and shook the lowest forms. Forms with a neighbour of another element in the vacancy, and the guest at that neighbour's site, were also sought. r²SCAN screened the unlike low ones by single points, and relaxed the likeliest. A lower form can be missed, and the guest meets no other defect or guest. Twenty random cases were searched again, harder and from another seed but with the same potentials. They gave no lower interstitial, and one trap that was 0.04 eV lower. ", "definitions": "A solution energy is that of putting one guest atom in the crystal, in the lowest form found, and is positive where that costs energy. It's static unless it has the zero-point energies, of the guest and the gas alone. At a vacancy the guest may take the empty site or lie beside it, and the removed atom joins its own pure element (face-centred cubic Al; hexagonal close-packed Ti), so those energies are lower in a crystal that is poor in that element, and the sites are not for one equilibrium. A binding energy is that gained when an interstitial guest meets a vacancy that is already there. A solubility is the guests per host atom in equilibrium with 1 bar of each named gas, for an ideal gas and guests that don't meet. Above about −2 it only says how far the guest's activity must fall for the solution to be dilute, and any compound that the guest forms with the host would cap it. Values at a temperature count the guest's own harmonic vibrations and its equivalent places, but not the host's vibrations, expansion, melting or changes of phase, which can be worth a decade or two. A relaxation volume is the defect's swelling of the crystal at a fixed shape: the rise in the cell's pressure times its volume, over the bulk modulus for an even scaling of the perfect crystal. A free crystal's can differ much where the crystal is anisotropic or its atoms shift under pressure, and a small one even in sign. The strain energy is roughly what the even swelling would release, and hasn't been taken off.", "known_errors": "We found no sound measurement for this sort of guest and host, so these values are unchecked. In tests, a still finer mesh moved solution and binding energies by up to 0.07 eV (6%) in eight cases, harder datasets at 600 eV by up to 0.04 eV (1%) in six, and a self-consistent density moved five solution energies by up to 0.03 eV (1%). Seventeen metals' vacancies were within 3% of a second program's. The fine mesh's own correction can be 0.6 eV (20 to 60%), so the other methods, which borrow it, aren't wholly independent. The cell's size wasn't tested. Relaxation volumes come from the coarse mesh, and were up to 12% off for five interstitials, and probably about 20% for copper's vacancy, though one doubtful test gave 50%.", "doubts": ["In tests with spin in another program, r²SCAN gave this crystal moments, alone or around a vacancy, which are probably an error of that functional. These runs leave them out."], "host": {"name": "TiAl", "structure": "CuAu type", "space_group": "P4/mmm (123)", "r²SCAN lattice constants, Å": [2.812, 2.812, 4.065], "r²SCAN bulk modulus, under a uniform stretch with no relaxation, GPa": 121, "supercell": "96 sites, about 11 Å or more from their images", "formation energy, eV per atom": {"r²SCAN": -0.45, "r²SCAN+rVV10": -0.45, "PBEsol": -0.41, "RPBE": -0.4}, "r²SCAN mean Bader charges, e": {"Ti": 0.76, "Al": -0.76}}, "forms": {"as an interstitial": {"solution energy, eV": {"from H₂ gas": {"static": {"r²SCAN": -0.11, "r²SCAN+rVV10": -0.16, "PBEsol": -0.26, "RPBE": 0.09}, "with zero-point energies": {"r²SCAN": -0.08, "r²SCAN+rVV10": -0.12, "PBEsol": -0.23, "RPBE": 0.12}}}, "agreement": "r²SCAN, r²SCAN+rVV10, PBEsol and RPBE put the static solution energy from H₂ gas from -0.26 to 0.09 eV, a spread of 318% of r²SCAN's value, and differ on its sign.", "log₁₀ of the solubility in this form": {"under H₂": {"100 °C": {"r²SCAN": -1.9, "r²SCAN+rVV10": -1.4, "PBEsol": 0.0, "RPBE": -4.6}, "400 °C": {"r²SCAN": -2.7, "r²SCAN+rVV10": -2.4, "PBEsol": -1.6, "RPBE": -4.2}, "800 °C": {"r²SCAN": -3.0, "r²SCAN+rVV10": -2.8, "PBEsol": -2.3, "RPBE": -3.9}}}, "r²SCAN's lowest form": {"form": "The guest lies 1.91 Å from the nearest site, which is one of Al.", "guest's nearest atoms' distances, Å": {"Al": [1.98, 2.21], "Ti": [2.0, 2.0, 2.0, 2.0]}, "guest's Bader charge, e": -1.0, "guest's Bader volume, Å³": 6.4, "quanta of the guest's vibrations, meV": [56, 140, 140], "relaxation volume, Å³": 1.4, "strain energy of the fixed cell, eV": 0.0, "atoms around the guest (x y z from it, Å)": "Al 0.00 0.00 -1.98; Ti -1.41 1.41 0.12; Ti -1.41 -1.41 0.12; Ti 1.41 1.41 0.12; Ti 1.41 -1.41 0.12; Al 0.00 0.00 2.21; Al -2.81 0.00 -1.91; Al 2.81 0.00 -1.91; Al 0.00 2.81 -1.91; Al 0.00 -2.81 -1.91"}}, "at the Al vacancy": {"lone vacancy's formation energy, eV": {"r²SCAN": 3.06, "r²SCAN+rVV10": 3.13, "PBEsol": 2.88, "RPBE": 2.72}, "solution energy, with the making of the vacancy, eV": {"from H₂ gas": {"static": {"r²SCAN": 2.27, "r²SCAN+rVV10": 2.29, "PBEsol": 2.0, "RPBE": 2.17}, "with zero-point energies": {"r²SCAN": 2.31, "r²SCAN+rVV10": 2.33, "PBEsol": 2.04, "RPBE": 2.21}}}, "binding energy, eV": {"static": {"r²SCAN": 0.68, "r²SCAN+rVV10": 0.68, "PBEsol": 0.61, "RPBE": 0.64}, "with zero-point energies": {"r²SCAN": 0.67, "r²SCAN+rVV10": 0.68, "PBEsol": 0.61, "RPBE": 0.63}}, "agreement": "r²SCAN, r²SCAN+rVV10, PBEsol and RPBE put the static binding energy from 0.61 to 0.68 eV, a spread of 10% of r²SCAN's value.", "log₁₀ of the vacancies per host atom that would trap half of the guests": {"100 °C": {"r²SCAN": -9.7, "r²SCAN+rVV10": -9.7, "PBEsol": -8.8, "RPBE": -9.1}, "400 °C": {"r²SCAN": -5.6, "r²SCAN+rVV10": -5.6, "PBEsol": -5.1, "RPBE": -5.3}, "800 °C": {"r²SCAN": -3.7, "r²SCAN+rVV10": -3.7, "PBEsol": -3.4, "RPBE": -3.5}}, "in r²SCAN": {"form": "The guest lies 1.47 Å from the nearest site, which is one of Al. Site with no atom of its own within 0.7 Å: Al (1.5 Å from the guest).", "guest's nearest atoms' distances, Å": {"Ti": [2.01, 2.01, 2.01, 2.01]}, "guest's Bader charge, e": -0.63, "guest's Bader volume, Å³": 6.7, "quanta of the guest's vibrations, meV": [85, 129, 129], "relaxation volume, Å³": -3.5, "strain energy of the fixed cell, eV": 0.0, "atoms around the guest (x y z from it, Å)": "Ti 1.38 -1.38 -0.49; Ti 1.38 1.38 -0.49; Ti -1.38 -1.38 -0.49; Ti -1.38 1.38 -0.49; Al 0.00 0.00 -2.64; Al 0.00 2.83 1.48; Al 0.00 -2.83 1.48; Al -2.83 0.00 1.48; Al 2.83 0.00 1.48"}}, "at the Ti vacancy": {"lone vacancy's formation energy, eV": {"r²SCAN": 2.07, "r²SCAN+rVV10": 2.14, "PBEsol": 1.97, "RPBE": 1.8}, "solution energy, with the making of the vacancy, eV": {"from H₂ gas": {"static": {"r²SCAN": 1.73, "r²SCAN+rVV10": 1.76, "PBEsol": 1.5, "RPBE": 1.68}, "with zero-point energies": {"r²SCAN": 1.77, "r²SCAN+rVV10": 1.79, "PBEsol": 1.54, "RPBE": 1.71}}}, "binding energy, eV": {"static": {"r²SCAN": 0.23, "r²SCAN+rVV10": 0.23, "PBEsol": 0.2, "RPBE": 0.21}, "with zero-point energies": {"r²SCAN": 0.23, "r²SCAN+rVV10": 0.22, "PBEsol": 0.2, "RPBE": 0.21}}, "agreement": "r²SCAN, r²SCAN+rVV10, PBEsol and RPBE put the static binding energy from 0.20 to 0.23 eV, a spread of 13% of r²SCAN's value.", "log₁₀ of the vacancies per host atom that would trap half of the guests": {"100 °C": {"r²SCAN": -4.0, "r²SCAN+rVV10": -3.9, "PBEsol": -3.6, "RPBE": -3.7}, "400 °C": {"r²SCAN": -2.6, "r²SCAN+rVV10": -2.6, "PBEsol": -2.4, "RPBE": -2.5}, "800 °C": {"r²SCAN": -2.0, "r²SCAN+rVV10": -2.0, "PBEsol": -1.8, "RPBE": -1.9}}, "in r²SCAN": {"form": "The guest lies 1.89 Å from the nearest site, which is one of Al. Site with no atom of its own within 0.7 Å: Ti (2.0 Å from the guest).", "guest's nearest atoms' distances, Å": {"Ti": [1.93, 1.98, 1.98], "Al": [1.96, 2.22]}, "guest's Bader charge, e": -0.97, "guest's Bader volume, Å³": 7.7, "quanta of the guest's vibrations, meV": [54, 129, 162], "relaxation volume, Å³": -3.1, "strain energy of the fixed cell, eV": 0.0, "atoms around the guest (x y z from it, Å)": "Ti 1.36 1.36 0.13; Al -0.04 -0.04 -1.96; Ti -1.44 1.35 0.13; Ti 1.35 -1.44 0.13; Al -0.03 -0.03 2.22; Al 2.78 -0.03 -1.89; Al -0.03 2.78 -1.89; Al -2.84 -0.03 -1.89; Al -0.03 -2.84 -1.89"}}}, "run_times": ["a perfect crystal, relaxed in r²SCAN in VASP, 4 runs (1 to 2 atoms): 39 to 251 s each on 32 vCPUs (AMD EPYC).", "a perfect crystal, relaxed in PBEsol in VASP, 3 runs (1 to 2 atoms): 27 to 151 s each on 32 vCPUs (AMD EPYC, Intel Xeon).", "a perfect crystal, relaxed in RPBE in VASP, 3 runs (1 to 2 atoms): 27 to 138 s each on 32 vCPUs (AMD EPYC).", "a perfect crystal, relaxed in r²SCAN+rVV10 in VASP, 3 runs (1 to 2 atoms): 52 to 262 s each on 32 vCPUs (AMD EPYC).", "a reference gas, relaxed in r²SCAN in VASP, with its vibrations (2 atoms): 197 s on 16 vCPUs (AMD EPYC).", "a reference gas, relaxed in PBEsol in VASP, with its vibrations (2 atoms): 195 s on 16 vCPUs (AMD EPYC).", "a reference gas, relaxed in RPBE in VASP, with its vibrations (2 atoms): 90 s on 16 vCPUs (AMD EPYC).", "a reference gas, relaxed in r²SCAN+rVV10 in VASP, with its vibrations (2 atoms): 550 s on 16 vCPUs (AMD EPYC).", "single points in r²SCAN and r²SCAN+rVV10 in VASP, with Bader charges by critic2, and r²SCAN's levels on the fine mesh, 8 runs (95 to 97 atoms): 1,990 to 6,042 s each on 32 vCPUs (AMD EPYC, Intel Xeon).", "a PBEsol single point in VASP, on the coarse mesh, 8 runs (95 to 97 atoms): 470 to 704 s each on 16 vCPUs (AMD EPYC).", "a RPBE single point in VASP, on the coarse mesh, 8 runs (95 to 97 atoms): 435 to 718 s each on 16 vCPUs (AMD EPYC, Intel Xeon).", "a search for forms and paths with the learned potential PET-MAD-S 1.6, which only proposes structures (97 atoms): 1,270 s on 8 vCPUs (AMD EPYC).", "a search for forms and paths with the learned potential PET-OMat-S 1.0, which only proposes structures (97 atoms): 498 s on 8 vCPUs (AMD EPYC).", "the choice of the next runs, with any further paths from the learned potential PET-MAD-S 1.6, 5 runs: 2 to 369 s each on 4 vCPUs (AMD EPYC, Intel Xeon).", "a r²SCAN single point in VASP, to screen a proposed structure, 28 runs (95 to 97 atoms): 409 to 1,024 s each on 16 vCPUs (AMD EPYC, Intel Xeon).", "a r²SCAN relaxation in VASP, with the guest's force constants, 3 runs (96 to 97 atoms): 1,633 to 1,960 s each on 32 vCPUs (AMD EPYC).", "a r²SCAN search for a saddle in VASP, with the guest's force constants and a descent to its ends, 2 runs (97 atoms): 2,663 to 3,317 s each on 32 vCPUs (AMD EPYC).", "PBEsol single points in VASP, with and without spin, 4 runs (96 to 97 atoms): 1,193 to 1,761 s each on 16 vCPUs (AMD EPYC, Intel Xeon).", "a search for single sites' forms with the learned potential PET-MAD-S 1.6, which only proposes structures, 2 runs (95 atoms): 274 to 275 s each on 4 vCPUs (AMD EPYC).", "a search for single sites' forms with the learned potential PET-OMat-S 1.0, which only proposes structures, 2 runs (95 atoms): 157 to 168 s each on 4 vCPUs (AMD EPYC).", "a r²SCAN relaxation in VASP, 3 runs (95 atoms): 1,170 to 1,237 s each on 32 vCPUs (AMD EPYC, Intel Xeon).", "a search for the guest's forms at a vacancy with the learned potential PET-MAD-S 1.6, which only proposes structures, 4 runs (96 atoms): 179 to 219 s each on 8 vCPUs (AMD EPYC).", "a search for the guest's forms at a vacancy with the learned potential PET-OMat-S 1.0, which only proposes structures, 2 runs (96 atoms): 96 to 134 s each on 8 vCPUs (AMD EPYC, Intel Xeon)."]}